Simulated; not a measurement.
{"series": "The slip by 1/2[1 -1 0] on (1 1 1), in the shuffle set in diamond-cubic Ge, by normal strain", "what_changes": "the normal strain", "about": "These values are gathered from the members' own records, and the series may have further members that aren't given here. A pair of members is compared in the methods that have both. The methods disagree on it if two put it in opposite orders, each by more than any stated margin, and it's otherwise too close to tell if one is within that margin. Signs are counted likewise. A percentage is null where the mean size is within the margin. Agreement between methods doesn't show that they're right.", "quantities": [{"quantity": "the highest energy on the straight path, in mJ/m²", "methods_and_checks": [{"for": ["−3% of normal strain", "+3% of normal strain"], "about": "r²SCAN relaxed a member in the DFT code, with plane waves and PAW, and any other functional is a single point on that structure, scaled to its own volume but for HSE06 and TASK. The strain lies along the normal, with the plane's lattice held. Every functional's energy is at r²SCAN's constant normal stress, and counts the work done against that, which is most of the strain's effect, so their agreement on it says little. The energy of slip hasn't been checked against measurements. The effect of strain or of carriers hasn't been checked against measurements."}, {"for": ["none"], "about": "r²SCAN relaxed a member in the DFT code, with plane waves and PAW, and any other functional is a single point on that structure, scaled to its own volume but for HSE06 and TASK. The energy of slip hasn't been checked against measurements."}], "members": [{"member": "−3% of normal strain", "r2SCAN": 1566.0, "HSE06": 1637.0, "PBEsol": 1218.0, "LDA": 1266.0}, {"member": "none", "note": "In HSE06 the DFT code warned of gap_may_close. That is a numerical caution on a cell with little or no gap, and not a finding.", "r2SCAN": 1513.0, "HSE06": 1602.0, "PBEsol": 1204.0, "LDA": 1249.0}, {"member": "+3% of normal strain", "note": "In HSE06 the DFT code warned of gap_may_close. That is a numerical caution on a cell with little or no gap, and not a finding.", "r2SCAN": 1404.0, "HSE06": 1526.0, "PBEsol": 1125.0, "LDA": 1171.0}], "agreement": {"margin": 5.0, "all methods": {"on_each_member's_sign": {"agree": 3, "disagree": 0}, "on_each_pair's_order": {"agree": 3, "disagree": 0}}, "HSE06 against r2SCAN": {"on_each_member's_sign": {"agree": 3, "disagree": 0}, "on_each_pair's_order": {"agree": 3, "disagree": 0}, "mean_difference": 94.0, "mean_absolute_difference_as_percent_of_the_mean_size": 6.3, "mean_absolute_difference_in_changes_between_members_as_percent_of_their_mean_size": 31.5}, "PBEsol against r2SCAN": {"on_each_member's_sign": {"agree": 3, "disagree": 0}, "on_each_pair's_order": {"agree": 3, "disagree": 0}, "mean_difference": -312.0, "mean_absolute_difference_as_percent_of_the_mean_size": 20.9, "mean_absolute_difference_in_changes_between_members_as_percent_of_their_mean_size": 42.6}, "LDA against r2SCAN": {"on_each_member's_sign": {"agree": 3, "disagree": 0}, "on_each_pair's_order": {"agree": 3, "disagree": 0}, "mean_difference": -266.0, "mean_absolute_difference_as_percent_of_the_mean_size": 17.8, "mean_absolute_difference_in_changes_between_members_as_percent_of_their_mean_size": 41.4}}}, {"quantity": "the highest energy on the path that relaxes sideways, in mJ/m²", "methods_and_checks": [{"for": ["−3% of normal strain", "+3% of normal strain"], "about": "r²SCAN relaxed a member in the DFT code, with plane waves and PAW, and any other functional is a single point on that structure, scaled to its own volume but for HSE06 and TASK. The strain lies along the normal, with the plane's lattice held. Every functional's energy is at r²SCAN's constant normal stress, and counts the work done against that, which is most of the strain's effect, so their agreement on it says little. The energy of slip hasn't been checked against measurements. The effect of strain or of carriers hasn't been checked against measurements."}, {"for": ["none"], "about": "r²SCAN relaxed a member in the DFT code, with plane waves and PAW, and any other functional is a single point on that structure, scaled to its own volume but for HSE06 and TASK. The energy of slip hasn't been checked against measurements."}], "members": [{"member": "−3% of normal strain", "r2SCAN": 1463.0, "HSE06": 1549.0, "PBEsol": 1109.0, "LDA": 1149.0}, {"member": "none", "note": "In HSE06 the DFT code warned of gap_may_close. That is a numerical caution on a cell with little or no gap, and not a finding.", "r2SCAN": 1437.0, "HSE06": 1527.0, "PBEsol": 1122.0, "LDA": 1160.0}, {"member": "+3% of normal strain", "note": "In HSE06 the DFT code warned of gap_may_close. That is a numerical caution on a cell with little or no gap, and not a finding.", "r2SCAN": 1361.0, "HSE06": 1480.0, "PBEsol": 1079.0, "LDA": 1120.0}], "agreement": {"margin": 5.0, "all methods": {"on_each_member's_sign": {"agree": 3, "disagree": 0}, "on_each_pair's_order": {"agree": 2, "disagree": 1}}, "HSE06 against r2SCAN": {"on_each_member's_sign": {"agree": 3, "disagree": 0}, "on_each_pair's_order": {"agree": 3, "disagree": 0}, "mean_difference": 98.3, "mean_absolute_difference_as_percent_of_the_mean_size": 6.9, "mean_absolute_difference_in_changes_between_members_as_percent_of_their_mean_size": 32.4}, "PBEsol against r2SCAN": {"on_each_member's_sign": {"agree": 3, "disagree": 0}, "on_each_pair's_order": {"agree": 2, "disagree": 1}, "mean_difference": -317.0, "mean_absolute_difference_as_percent_of_the_mean_size": 22.3, "mean_absolute_difference_in_changes_between_members_as_percent_of_their_mean_size": 70.6}, "LDA against r2SCAN": {"on_each_member's_sign": {"agree": 3, "disagree": 0}, "on_each_pair's_order": {"agree": 2, "disagree": 1}, "mean_difference": -277.0, "mean_absolute_difference_as_percent_of_the_mean_size": 19.5, "mean_absolute_difference_in_changes_between_members_as_percent_of_their_mean_size": 71.6}}}]}